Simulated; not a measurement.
{"material": "amorphous Al₇₃Si₁₇Sc₁₀ oxide", "family": "silicate, aluminate and oxynitride glasses", "design": {"Al": 73, "Mg": 0, "Sr": 0, "La": 0, "Y": 0, "Sc": 10, "Ta": 0, "Ti": 0, "nitrogen": 0}, "nominal_atomic_percent": {"Al": 28.24, "Si": 6.58, "Sc": 3.87, "O": 61.31}, "method": "One small cell of this glass, which a learned potential quenched from the melt. r²SCAN in the DFT code relaxed the atoms without spin, in a cell whose volume the potential had set, and HSE06 was run on the result. A gap lies between a cell's highest filled and lowest empty levels at Γ, so tail and defect states count. The formation energy is from the elements' crystals and O₂ and N₂ molecules, with no correction. The quench is many orders of magnitude faster than any real melt's, and the glass has no hydrogen or pores, so a deposited film may be denser or lighter. This composition may crystallise or unmix when it is really melted.", "check_against_measurements": "None of these values has been checked against measurements.", "atoms_in_the_cell": {"Al": 23, "O": 49, "Sc": 3, "Si": 5}, "shows_crystalline_order": false, "formation_energy_ev_per_atom": -3.155, "r2scan_gap_ev": 4.49, "hse06_gap_ev": 5.613, "relaxation": {"converged": true, "steps": 5, "energy_change_ev": -0.056, "largest_force_left_ev_per_angstrom": 0.057}, "structure_from_the_learned_potential": {"cubic_cell_side_angstrom": 9.858, "positions_angstrom": {"Al": [[6.85, 5.769, 3.233], [5.161, 9.438, 8.257], [7.692, 5.721, 5.874], [4.637, 7.188, 1.004], [0.326, 6.937, 9.521], [2.193, 8.86, 7.566], [8.122, 0.263, 3.591], [9.092, 3.718, 0.262], [7.927, 9.064, 6.119], [1.979, 3.159, 1.783], [6.765, 3.889, 7.652], [1.817, 5.286, 4.352], [1.495, 1.53, 9.572], [0.85, 8.379, 4.535], [6.28, 2.364, 9.694], [7.219, 3.02, 2.644], [6.086, 0.186, 1.325], [3.261, 6.502, 8.196], [4.469, 4.818, 2.803], [3.724, 4.195, 9.626], [7.396, 7.26, 7.981], [1.892, 3.704, 7.088], [7.727, 8.022, 1.057]], "O": [[4.204, 6.044, 9.62], [1.063, 4.31, 3.043], [8.118, 4.034, 6.372], [8.192, 2.025, 3.724], [0.547, 1.745, 5.543], [2.486, 2.119, 3.06], [5.85, 0.676, 9.469], [8.365, 5.282, 4.19], [2.663, 4.74, 8.243], [1.583, 9.297, 3.206], [3.359, 4.367, 1.596], [5.112, 9.741, 2.705], [6.405, 1.99, 1.535], [7.794, 9.583, 1.924], [0.463, 2.569, 0.811], [4.469, 8.187, 4.728], [5.992, 4.089, 3.285], [6.535, 8.698, 7.42], [8.368, 7.31, 6.447], [8.485, 7.588, 9.349], [1.673, 0.053, 0.614], [0.032, 5.298, 0.18], [3.901, 6.387, 6.572], [5.347, 6.26, 2.319], [1.522, 7.314, 8.289], [5.323, 3.639, 9.055], [5.774, 2.846, 6.572], [0.63, 7.614, 1.299], [0.604, 2.705, 7.924], [1.276, 0.452, 8.027], [6.135, 6.213, 4.926], [6.786, 5.683, 7.611], [1.12, 4.523, 5.744], [3.222, 7.964, 1.578], [0.943, 6.74, 4.002], [6.769, 9.609, 4.75], [8.25, 4.131, 1.785], [3.051, 2.7, 6.168], [4.46, 1.019, 4.938], [1.857, 8.996, 5.839], [9.121, 9.127, 4.63], [3.611, 5.557, 4.214], [7.902, 6.835, 2.272], [2.821, 2.614, 0.058], [4.24, 0.781, 7.421], [6.018, 8.245, 0.562], [3.752, 8.357, 8.298], [8.667, 0.523, 7.067], [7.779, 3.108, 9.034]], "Sc": [[9.315, 3.488, 4.881], [2.274, 1.072, 4.555], [9.642, 5.794, 2.375]], "Si": [[4.485, 1.946, 6.369], [5.196, 9.559, 4.271], [1.836, 8.737, 1.666], [4.55, 6.628, 5.171], [0.194, 1.314, 7.082]]}}, "structure_relaxed_by_dft": {"cubic_cell_side_angstrom": 9.858, "positions_angstrom": {"Al": [[6.85, 5.767, 3.231], [5.163, 9.432, 8.254], [7.692, 5.711, 5.866], [4.622, 7.192, 1.011], [0.322, 6.943, 9.535], [2.204, 8.852, 7.58], [8.136, 0.263, 3.579], [9.072, 3.729, 0.272], [7.936, 9.059, 6.109], [1.968, 3.172, 1.763], [6.751, 3.88, 7.652], [1.81, 5.287, 4.334], [1.487, 1.547, 9.566], [0.873, 8.382, 4.55], [6.276, 2.364, 9.7], [7.209, 3.024, 2.655], [6.076, 0.19, 1.322], [3.259, 6.497, 8.208], [4.461, 4.818, 2.802], [3.724, 4.186, 9.616], [7.398, 7.257, 7.968], [1.898, 3.699, 7.076], [7.719, 8.024, 1.062]], "O": [[4.215, 6.036, 9.619], [1.065, 4.335, 3.012], [8.121, 4.02, 6.368], [8.2, 2.029, 3.721], [0.568, 1.737, 5.52], [2.486, 2.142, 3.053], [5.855, 0.675, 9.468], [8.363, 5.259, 4.194], [2.652, 4.738, 8.245], [1.6, 9.314, 3.223], [3.354, 4.373, 1.588], [5.103, 9.734, 2.706], [6.382, 2.0, 1.545], [7.785, 9.594, 1.91], [0.447, 2.582, 0.805], [4.475, 8.183, 4.735], [5.982, 4.09, 3.3], [6.538, 8.692, 7.413], [8.373, 7.304, 6.44], [8.473, 7.579, 9.351], [1.666, 0.086, 0.642], [0.024, 5.31, 0.205], [3.918, 6.378, 6.587], [5.341, 6.258, 2.318], [1.525, 7.308, 8.31], [5.319, 3.626, 9.033], [5.779, 2.836, 6.557], [0.606, 7.635, 1.314], [0.612, 2.696, 7.9], [1.304, 0.457, 8.032], [6.137, 6.209, 4.933], [6.795, 5.677, 7.597], [1.123, 4.514, 5.73], [3.198, 7.964, 1.564], [0.936, 6.745, 4.001], [6.772, 9.608, 4.744], [8.225, 4.146, 1.787], [3.055, 2.675, 6.17], [4.455, 1.009, 4.929], [1.856, 8.969, 5.865], [9.125, 9.12, 4.618], [3.605, 5.561, 4.217], [7.897, 6.86, 2.3], [2.821, 2.613, 0.059], [4.25, 0.777, 7.422], [6.008, 8.245, 0.568], [3.756, 8.348, 8.322], [8.707, 0.501, 7.057], [7.77, 3.113, 9.036]], "Sc": [[9.318, 3.467, 4.902], [2.305, 1.097, 4.532], [9.642, 5.822, 2.386]], "Si": [[4.49, 1.935, 6.366], [5.197, 9.555, 4.268], [1.823, 8.759, 1.679], [4.555, 6.622, 5.182], [0.234, 1.298, 7.063]]}}, "run_times": ["a learned potential's quench at 7 K/ps in LAMMPS, 4 melts to a run, 4 runs (398 to 401 atoms): 3,491 to 3,526 s each on 4 vCPUs (AMD EPYC).", "a learned potential's quench of 6 small cells in LAMMPS (80 atoms): 229 s on 4 vCPUs (AMD EPYC).", "r²SCAN relaxation, 6 runs (80 to 83 atoms): 19 to 98 s each on 16 vCPUs (Intel Xeon).", "r²SCAN single point, 6 runs (80 to 83 atoms): 7 to 11 s each on 16 vCPUs (Intel Xeon).", "HSE06 single point, 6 runs (80 to 83 atoms): 16 to 26 s each on 16 vCPUs (Intel Xeon)."]}